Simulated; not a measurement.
{"subject": "The ideal tensile strength of the Σ99 (771)[1-10] symmetric tilt boundary of Cu (fcc)", "series": ["Tensile strength of grain boundaries in Cu (fcc): symmetric tilt about [1-10]", "Tensile strength of the Σ99 (771)[1-10] symmetric tilt boundary in fcc crystals"], "method": "Plane-wave PAW DFT in VASP 6.6.1 (our patched build, which its runs name), at 0 K, without vibrations or spin–orbit coupling. A periodic bicrystal is stretched along its boundaries' normal, with its width held at the bulk's and no shear strain, and its atoms are relaxed at each step. The strength is the highest normal stress on that path. r²SCAN, PBEsol and RPBE each have a path of their own, on their own lattice and with their own random shaking. The cell is too small for a crack or a dislocation to start locally, so this is an ideal strength, far above a real one. The cell has 66 sites, is 2.5 Å across at its narrowest, and has two equivalent boundaries about 12 Å apart. Their starting form was proposed by a search on potentials, relaxed by DFT in our DFT code, and scaled to VASP's lattice. Strains count from that clean cell's height. The steps are of 3% strain, until the stress has fallen by a fifth, or for three steps after its highest. A bicrystal goes on past such a fall while it has slid more than it has opened, and for up to six steps after its highest while its stress is rising again. Two more, of 1.5% and 0.75%, then start from the highest point so far, and from any earlier peak that it fell a fifth from. Each step's start is shaken by 0.02 Å, and relaxed without symmetry, by an optimiser of ours, to 0.008 eV/Å, or until its stress is 30% under the highest. So a stress that is marked as not fully relaxed shows only where we stopped, and might have fallen to nothing. No test for saddles follows, and the highest point usually lies slightly past an instability. The perfect crystal is stretched along the same direction, but unshaken and in its smallest cell, so no slip or longer wave can lower its strength. The datasets are Cu, the cutoff is 450 eV, and the Gaussian smearing is 0.15 eV. The bicrystal's mesh is 11×2×1. Stresses are corrected for the basis's own (Pulay) stress, which was found from the bulk's energies, and is +0.9 GPa in r²SCAN. The k-points that are listed for the lattice's runs are counted before the crystal's symmetry reduced them. The paths have no spin.", "known_errors": "In our tests, other shaking and a finer k-mesh changed 15 strengths of six boundaries by a median 2%, but one by over 10% (Cu with Bi), and moved Cu's stresses before the peak by up to 9% of its strength, and Al's by about 5%. Merely rerunning an Ir boundary that rearranges changed its strength by up to 12%. Doubling the cell's narrow side lowered the strength of Mo's Σ5 (310) by 11%, and made the Σ3 (111) of Mo and W give way sooner too, but didn't change that of NiAl's Σ5 (310). A second code, our DFT code, with the unstretched cell's height and shear relaxed, gave seven r²SCAN strengths from 5% lower to 0.5% higher. ", "lab_check": "Ideal strengths of grain boundaries have no lab check, as real ones fail from flaws at far lower stresses.", "doubts": ["Some of these results are doubtful; see the notes after them."], "the_perfect_crystal": {"strain_percent_and_stress_GPa": {"r²SCAN": [[0.0, 0.1], [3.0, 6.3], [6.0, 11.2], [9.0, 15.0], [12.0, 17.6], [15.0, 19.1], [18.0, 20.2], [21.0, 21.1], [24.0, 21.7], [27.0, 21.9], [30.0, 21.9], [30.75, 21.9], [31.5, 21.9], [33.0, 21.9], [36.0, 21.9], [39.0, 21.7]], "PBEsol": [[0.0, 0.1], [3.0, 6.5], [6.0, 11.5], [9.0, 15.4], [12.0, 18.1], [15.0, 19.7], [18.0, 20.9], [21.0, 21.8], [24.0, 22.4], [27.0, 22.7], [30.0, 22.9], [33.0, 23.0], [36.0, 23.0], [36.75, 23.0], [37.5, 23.0], [39.0, 22.9], [42.0, 22.8], [45.0, 22.7]], "RPBE": [[0.0, 0.0], [3.0, 4.7], [6.0, 8.5], [9.0, 11.4], [12.0, 13.2], [15.0, 14.4], [18.0, 15.3], [21.0, 15.9], [24.0, 16.3], [27.0, 16.5], [30.0, 16.6], [33.0, 16.6], [33.75, 16.6], [34.5, 16.6], [36.0, 16.6], [39.0, 16.5], [42.0, 16.3]]}, "strength_GPa": {"r²SCAN": 21.9, "PBEsol": 23.0, "RPBE": 16.6}, "r²SCAN_at_the_highest_stress": {"mean_sideways_stress_GPa": 16.6, "shear_stress_on_the_plane_GPa": 1.3}}, "the_boundary": {"strain_percent_and_stress_GPa": {"r²SCAN": [[0.0, 0.4], [3.0, 5.9], [6.0, 9.7], [9.0, 9.1], [12.0, 13.3], [15.0, 17.0], [18.0, 19.8], [19.5, 20.9], [20.25, 21.3], [21.0, 14.0, "not fully relaxed"], [24.0, 13.9, "not fully relaxed"], [27.0, 13.0, "not fully relaxed"]], "PBEsol": [[0.0, 0.5], [3.0, 6.1], [6.0, 9.9], [9.0, 9.4], [12.0, 13.8], [15.0, 17.6], [18.0, 20.5], [21.0, 22.5], [21.75, 22.9], [22.5, 15.1, "not fully relaxed"], [24.0, 15.9, "not fully relaxed"], [27.0, 15.6, "not fully relaxed"], [30.0, 15.4, "not fully relaxed"]], "RPBE": [[0.0, 0.2], [3.0, 4.3], [6.0, 7.1], [9.0, 6.6], [12.0, 9.8], [15.0, 12.7], [18.0, 14.9], [19.5, 15.7], [20.25, 16.0], [21.0, 10.4, "not fully relaxed"], [24.0, 10.3, "not fully relaxed"], [27.0, 10.6, "not fully relaxed"]]}, "last_stress_before_it_first_gave_way_GPa": {"r²SCAN": 9.7, "PBEsol": 9.9, "RPBE": 7.1}, "strength_GPa": {"r²SCAN": 21.3, "PBEsol": 22.9, "RPBE": 16.0}, "r²SCAN_at_the_highest_stress": {"mean_sideways_stress_GPa": 16.6, "shear_stress_on_the_plane_GPa": 0.0}, "r²SCAN_structures": {"most_stretched_bond": {"atoms": "Cu–Cu", "length_A": {"at_0_percent": 2.45, "at_the_highest_stress": 4.03}, "its_nearer_atom_from_a_boundary_A": 4.8}, "roomiest_hole": {"at_0_percent": {"radius_to_the_nearest_nucleus_A": 2.0, "that_atom's_first_distance_from_a_boundary_A": 2}, "at_the_highest_stress": {"radius_to_the_nearest_nucleus_A": 2.1, "that_atom's_first_distance_from_a_boundary_A": 1}, "at_27_percent_not_fully_relaxed": {"radius_to_the_nearest_nucleus_A": 4.1, "that_atom's_first_distance_from_a_boundary_A": 0}}, "largest_sideways_slip_between_neighbours_A": {"at_the_highest_stress": 1.3, "at_27_percent_not_fully_relaxed": 3.1}}}, "result": {"strength_GPa": {"r²SCAN": 21.3, "PBEsol": 22.9, "RPBE": 16.0}, "change_from_the_perfect_crystal_percent": {"r²SCAN": -2.9, "PBEsol": -0.5, "RPBE": -3.5}, "agreement": "The methods span 30% of the highest strength. In r²SCAN, PBEsol and RPBE it's within 10% of the perfect crystal, which is too close to tell. In r²SCAN, PBEsol and RPBE a boundary rearranged before its highest stress, so that comparison is less sure."}, "structure": {"about": "The bicrystal at its highest stress, relaxed in r²SCAN, in Cartesian Å. Its boundaries began near 0.5 and 0.0 of its height.", "cell": [[2.533, 0.0, 0.0], [-1.267, 12.604, 0.0], [0.0, 0.0, 29.163]], "atoms": ["Cu 1.27 11.70 -0.01", "Cu 1.27 7.69 -0.01", "Cu 1.26 3.73 0.00", "Cu 1.28 1.07 1.36", "Cu 0.00 9.69 1.36", "Cu 0.00 5.69 1.40", "Cu 0.01 3.18 2.49", "Cu 1.27 11.72 2.72", "Cu 1.27 7.71 2.76", "Cu 1.28 5.21 3.84", "Cu 1.27 1.21 4.01", "Cu 0.00 9.76 4.11", "Cu 0.01 7.26 5.19", "Cu 0.01 3.26 5.29", "Cu 1.27 11.82 5.44", "Cu 1.28 9.30 6.52", "Cu 1.28 5.29 6.62", "Cu 1.27 1.28 6.73", "Cu 0.01 11.35 7.84", "Cu 0.01 7.33 7.95", "Cu 0.01 3.33 8.05", "Cu 0.01 0.81 9.13", "Cu 1.28 9.37 9.27", "Cu 1.27 5.37 9.38", "Cu 1.28 2.87 10.46", "Cu 0.01 11.41 10.55", "Cu 0.01 7.41 10.72", "Cu 0.02 4.91 11.81", "Cu 0.01 0.90 11.84", "Cu 1.27 9.44 12.07", "Cu 1.29 6.92 13.17", "Cu 1.28 2.92 13.21", "Cu 0.01 11.55 13.20", "Cu 0.01 0.91 14.58", "Cu 0.01 4.92 14.58", "Cu 0.02 8.87 14.58", "Cu 0.01 11.55 15.94", "Cu 1.28 2.92 15.95", "Cu 1.28 6.92 15.99", "Cu 1.27 9.44 17.08", "Cu 0.01 0.90 17.31", "Cu 0.02 4.90 17.35", "Cu 0.00 7.40 18.43", "Cu 0.01 11.40 18.60", "Cu 1.28 2.86 18.70", "Cu 1.27 5.36 19.77", "Cu 1.27 9.35 19.88", "Cu 0.01 0.80 20.02", "Cu 0.00 3.32 21.10", "Cu 0.01 7.32 21.20", "Cu 0.01 11.33 21.31", "Cu 1.27 1.27 22.42", "Cu 1.27 5.29 22.53", "Cu 1.28 9.29 22.63", "Cu 1.27 11.81 23.71", "Cu 0.01 3.25 23.85", "Cu 0.01 7.24 23.97", "Cu 0.00 9.74 25.04", "Cu 1.27 1.20 25.13", "Cu 1.28 5.20 25.31", "Cu 1.26 7.70 26.39", "Cu 1.27 11.71 26.42", "Cu 0.01 3.17 26.65", "Cu 0.00 5.69 27.75", "Cu 0.00 9.69 27.79", "Cu 1.28 1.06 27.78"]}, "notes_on_the_results": {"doubts": ["In r²SCAN, PBEsol and RPBE, the boundary gave way in part before its highest stress, so that is a rearranged structure's, and may depend much on the steps and the shaking."]}, "run_times": ["r²SCAN stresses of the perfect crystal, for its lattice, in VASP (1 atoms): 138 s on 16 vCPUs (AMD EPYC).", "PBEsol stresses of the perfect crystal, for its lattice, in VASP (1 atoms): 50 s on 16 vCPUs (AMD EPYC).", "RPBE stresses of the perfect crystal, for its lattice, in VASP (1 atoms): 86 s on 16 vCPUs (AMD EPYC).", "r²SCAN relaxation in VASP, 12 runs (66 atoms): 2,312 to 14,276 s each on 32 vCPUs (AMD EPYC, Intel Xeon).", "PBEsol relaxation in VASP, 13 runs (66 atoms): 762 to 5,881 s each on 32 vCPUs (AMD EPYC).", "RPBE relaxation in VASP, 12 runs (66 atoms): 1,108 to 7,224 s each on 32 vCPUs (AMD EPYC).", "r²SCAN relaxation in VASP, 16 runs (1 atoms): 127 to 374 s each on 16 vCPUs (AMD EPYC, Intel Xeon).", "PBEsol relaxation in VASP, 18 runs (1 atoms): 38 to 113 s each on 16 vCPUs (AMD EPYC, Intel Xeon).", "RPBE relaxation in VASP, 17 runs (1 atoms): 47 to 128 s each on 16 vCPUs (AMD EPYC, Intel Xeon)."]}